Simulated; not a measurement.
{"film": "amorphous In–Ga–Zn oxide (In:Ga:Zn = 3:1:1)", "defect": "one H in an oxygen vacancy", "series": "Single H atoms in oxygen vacancies in amorphous In–Ga–Zn oxide (In:Ga:Zn = 3:1:1), from site to site", "method": "Plane-wave PAW DFT in our DFT code, at the one k-point (¼, ¼, ¼) and at the film's own fixed lattice. r²SCAN found the structures, with the middle of a smooth cutoff at 330 eV in the searches and then at 540 eV. HSE06, DD-PBE0 and HISS are single points at those structures, at 510 eV. DD-PBE0 has 1/ε∞ = 0.26 of exact exchange, by the film's calculated ε∞, and HISS is a double range-separated hybrid. An even number of electrons was relaxed without spin, and then tested for a lower magnetic state in r²SCAN, but in the hybrids only at saddles with a narrow gap. \"HSE06, relaxed\" is no single point, but has each structure converged again in HSE06. At each charge DFT relaxed starting structures about the site, and for a full shell that stayed there a learned potential proposed more. The lowest form at the site was taken, which needn't be the lowest in the cell. Where hops were searched, it then settled, step by step, into any lower minimum that it reaches with its electrons kept, either over less than 0.2 eV or, if that minimum is no hop away, by a way no higher than its lowest hop. Values are for the settled form unless they say otherwise. Only forms with the H on metal were searched, and a hydroxyl beside trapped electrons may lie lower. Further electrons count as the defect's if a metal within 4.2 Å of the H has a good share of them, so their trap may be a new bond beside it. Some starts at −1 moved metals or an O by 1 to 3 Å to make room for one, and how fast such a form arises is unknown. The learned potential followed up only the first round of those starts, and only where that gave a new or lower form. A hop moves an O or H by over 1.5 Å to another site, or changes what an H is bonded to. It keeps any trapped electrons at every minimum and saddle on its way, and in r²SCAN has a barrier back of at least 0.15 eV. Its barrier is r²SCAN's highest saddle over the start, with no zero-point energy or correction for images. Where it has several, those within 0.1 eV of that one were tested too, and some lower ones, as where its prefactor is large. Its rate adds the waiting time over any of them that lengthens the wait by a quarter or more in some method. An untested one may still be the slowest. A rate is along that one way, and counts no time in any minimum but the start. A hop's end may fall further. A single hop may be undone, so these aren't the activation energies of diffusion. Climbing-image nudged elastic bands (NEBs) ran towards the likeliest neighbouring minima. A saddle was sought at each hump, and any that converged was relaxed down both sides, until saddles, or NEBs with no hump, joined the two ends, or a few rounds had run. The lowest hops found are given, with each sort of end in turn. Rates are from harmonic transition-state theory with quantum modes and no thermal expansion, times Skodje and Truhlar's tunnelling factor for a parabolic barrier. A prefactor is one saddle's rate divided by exp(−barrier/kT), so it includes the zero-point energy, which the barrier leaves out. Every method's rate has r²SCAN's prefactor, in which any other mode within 15 cm⁻¹ of zero counts as 15. The modes are the whole cell's, at the lower cutoff. Structures and charges are r²SCAN's. In, Ga and Zn count as bonded to O within 2.65, 2.35 and 2.5 Å, and to H within 2.45, 2.2 and 2.25. A bond to O is broken or made if it passes that by 0.15 Å on both sides. Coordinates are in Å from the O, the vacant site, the H or the middle of two H.", "film's_making": "The film is modelled by 8 cubic, periodic and stoichiometric cells of 168 atoms, with no surface and no hydrogen of their own. A learned potential cooled each from a melt, at 10 K/ps from 1,900 to 700 K, at no pressure. r²SCAN relaxed the cells to zero pressure, though a cube keeps a shear stress of about 1 GPa, and aged them: it put a vacancy (neutral, and +2) or a proton at each O, or a hydride beside each metal atom, relaxed, undid that and relaxed again, and kept any form that was over 0.04 eV lower with no O–O or metal–metal bond. A wider search can still find lower ones. A sputtered or ALD film isn't made so, and its structure may differ.", "known_errors": "At 34 sites r²SCAN's search was repeated with twice the effort and another seed. Of their 50 lowest barriers, 37 stayed within 0.05 eV. The rest moved by a median of 24%, and three several-fold, mostly as the defect began in another form. At the full cutoff and with opposite finite differences, 12 hops' r²SCAN prefactors moved by 0.08 of a decade (root mean square; 20%), but the harmonic approximation itself wasn't tested. Converged again in cells eight times as large, in r²SCAN at the lower cutoff, 61 barriers moved by 0.10 eV (root mean square; 12% of their mean), and most where the defect rearranges the film widely. Nine more had saddles whose filled level lay over r²SCAN's conduction edge or within 0.3 eV of it, and at least four of those ionised. Even with their electrons kept at the defect, the nine fell by 25% on average (17% in HSE06 at those structures), and two by over 75%. At the same structures, 31 r²SCAN barriers differed in VASP by 0.05 eV (root mean square; 6%). Against the RPA at the same structures, 36 barriers of defects with H were on average 12% lower in r²SCAN, and 7 to 8% in HSE06 and DD-PBE0, while HISS's scattered by 12%. For 24 of bare vacancies, the root mean square difference was 5% in HSE06 and DD-PBE0, 10% in r²SCAN and 14% in HISS.", "lab_check": "We found no measured barrier or rate that is known to be this defect's, so these values are unchecked. Models of films' anneals and transistors' drift that were built on like calculations have missed their tests against measurements.", "cell": {"atoms": "In42 Ga14 Zn14 O98", "side_Å": 13.07, "film's_density_g/cm³": 6.27}, "site": "cell 5, site 126 (In3), an O that was chosen at random, apart from its cell's others", "charges": [{"charge": "+1", "start": {"vacant_O_site_in_the_perfect_film": {"its_metals_(and_how_many_O_each_has)": "In at 2.09 Å (6 O), In at 2.12 Å (6 O), In at 2.15 Å (6 O)", "Bader_charge_e": -1.29, "electron's_potential_energy_over_the_mean_at_O_eV": 0.65}, "hydrogen_is": "H on metal", "hydrogen": [{"nearest_O_Å": 2.554, "its_metals": "In at 1.97 Å (5 O), In at 2.05 Å (5 O)", "Bader_charge_e": -0.48}]}, "search": "61 relaxations at neighbouring places, 20 NEBs and 25 saddles", "ionising": "It can give electrons to the conduction band, as it becomes a hydroxyl. In r²SCAN the lowest such way found has its top 1.24 eV over the start. That is only an upper bound, and has no rate, since the band lies well over its true edge at this k-point.", "hops": [{"hop": "H moves among the metals", "saddles_on_the_way": 2, "H_moves_Å": [3.74], "film's_change": {"furthest_move": "O by 1.36 Å", "move_over_0.5_Å": "3 O and 4 In", "bonds_broken": "3 In–O and 1 Zn–O", "bonds_made": "4 In–O and 1 Ga–O"}, "saddle": {"its_unstable_mode_moves_most": "H", "hydrogen": [{"nearest_O_Å": 2.482, "its_metals": "In at 1.77 Å (4 O)", "Bader_charge_e": -0.36}], "atoms_within_3.5_Å_of_the_moving_H_xyz": "H 0.00 0.00 0.00; In 0.78 0.41 -1.53; O -0.47 1.43 1.97; In -2.11 -0.91 -1.21; O -2.10 -1.31 0.79; O 0.04 2.47 -1.04; Zn -1.81 0.08 2.05; O 1.75 -1.47 -1.55; O -0.97 0.16 -2.68; Ga -0.49 2.74 0.71; O 0.47 -2.89 1.07; In 0.79 -3.15 -0.96", "imaginary_wavenumber_cm⁻¹": 192}, "end": {"hydrogen_is": "H on metal", "hydrogen": [{"nearest_O_Å": 2.521, "its_metals": "In at 1.91 Å (4 O), In at 1.92 Å (5 O)", "Bader_charge_e": -0.44}]}, "end_over_the_start_eV": {"r²SCAN": 0.98, "HSE06": 0.99, "DD-PBE0": 1.0, "HISS": 0.97}, "barrier_eV": {"r²SCAN": 1.17, "HSE06": 1.18, "DD-PBE0": 1.18, "HISS": 1.13, "HSE06, relaxed": 1.19}, "barrier's_range_across_methods": {"eV": 0.06, "percent_of_their_mean": 5}, "zero-point_change_eV": 0.01, "rates": {"100 °C": {"prefactor_THz": 14.0, "log10_of_the_rate_per_second": {"r²SCAN": -2.6, "HSE06": -2.8, "DD-PBE0": -2.8, "HISS": -2.1, "HSE06, relaxed": -3.0}, "range_in_decades": 0.8, "H's_rate_over_D's": 1.1}, "250 °C": {"prefactor_THz": 18.0, "log10_of_the_rate_per_second": {"r²SCAN": 2.0, "HSE06": 1.8, "DD-PBE0": 1.9, "HISS": 2.3, "HSE06, relaxed": 1.8}, "range_in_decades": 0.6, "H's_rate_over_D's": 1.1}, "400 °C": {"prefactor_THz": 20.0, "log10_of_the_rate_per_second": {"r²SCAN": 4.6, "HSE06": 4.4, "DD-PBE0": 4.4, "HISS": 4.8, "HSE06, relaxed": 4.4}, "range_in_decades": 0.5, "H's_rate_over_D's": 1.1}}, "notes": ["At the end, relaxing in HSE06 led to another structure, with a move of 2.3 Å, so that has no value."]}, {"hop": "H moves among the metals", "saddles_on_the_way": 2, "H_moves_Å": [3.1], "film's_change": {"furthest_move": "In by 1.13 Å", "move_over_0.5_Å": "3 In, 4 O and 1 Ga", "bonds_broken": "3 In–O and 2 Zn–O", "bonds_made": "4 In–O, 1 Ga–O and 1 Zn–O"}, "saddle": {"its_unstable_mode_moves_most": "H", "hydrogen": [{"nearest_O_Å": 2.556, "its_metals": "In at 1.94 Å (4 O)", "Bader_charge_e": -0.46}], "atoms_within_3.5_Å_of_the_moving_H_xyz": "H 0.00 0.00 0.00; In -0.48 0.89 1.66; In 1.57 -1.59 1.14; O 1.27 1.90 1.14; O -0.37 -1.63 -2.04; O -0.03 -1.10 2.44; O -2.47 1.03 1.04; In -1.14 0.15 -2.64; O 2.17 -1.90 -0.80; Ga 1.44 -1.18 -2.43; O -2.02 1.89 -1.96; Ga -2.50 2.33 -0.20; O 2.44 0.40 -2.38; O -1.03 3.33 0.24", "imaginary_wavenumber_cm⁻¹": 249}, "end": {"hydrogen_is": "H on metal", "hydrogen": [{"nearest_O_Å": 2.519, "its_metals": "In at 1.86 Å (4 O), In at 2.05 Å (4 O)", "Bader_charge_e": -0.42}]}, "end_over_the_start_eV": {"r²SCAN": 1.32, "HSE06": 1.32, "DD-PBE0": 1.32, "HISS": 1.26, "HSE06, relaxed": 1.31}, "barrier_eV": {"r²SCAN": 1.51, "HSE06": 1.5, "DD-PBE0": 1.5, "HISS": 1.41, "HSE06, relaxed": 1.5}, "barrier's_range_across_methods": {"eV": 0.09, "percent_of_their_mean": 6}, "zero-point_change_eV": 0.01, "rates": {"100 °C": {"prefactor_THz": 48.0, "log10_of_the_rate_per_second": {"r²SCAN": -6.7, "HSE06": -6.5, "DD-PBE0": -6.5, "HISS": -5.4, "HSE06, relaxed": -6.5}, "range_in_decades": 1.3, "H's_rate_over_D's": 1.4}, "250 °C": {"prefactor_THz": 53.0, "log10_of_the_rate_per_second": {"r²SCAN": -0.8, "HSE06": -0.7, "DD-PBE0": -0.7, "HISS": 0.1, "HSE06, relaxed": -0.7}, "range_in_decades": 0.9, "H's_rate_over_D's": 1.3}, "400 °C": {"prefactor_THz": 56.0, "log10_of_the_rate_per_second": {"r²SCAN": 2.5, "HSE06": 2.5, "DD-PBE0": 2.6, "HISS": 3.2, "HSE06, relaxed": 2.6}, "range_in_decades": 0.7, "H's_rate_over_D's": 1.2}}}]}], "note_on_the_runs": "A run of rough relaxations has up to four, with the time of all and the steps of the longest.", "run_times": ["rough r²SCAN relaxations of a search, in our DFT code, 26 runs (168 atoms): 344 to 709 s each on 8 vCPUs (AMD EPYC).", "rough r²SCAN bands, with their saddles and descents, in our DFT code, 20 runs (168 atoms): 225 to 2,434 s each on 8 vCPUs (AMD EPYC, Intel Xeon).", "r²SCAN saddle search and single point, in our DFT code, 3 runs (168 atoms): 339 to 387 s each on 8 vCPUs (AMD EPYC).", "single points in HSE06, DD-PBE0, HISS, with the search for lower states, in our DFT code, 4 runs (168 atoms): 37 to 58 s each on one H200.", "HSE06 saddle search and single point, in our DFT code, 2 runs (168 atoms): 26 to 45 s each on one H200.", "r²SCAN relaxation and single point, in our DFT code, 2 runs (168 atoms): 225 to 365 s each on 8 vCPUs (AMD EPYC).", "HSE06 relaxation and single point, in our DFT code, 2 runs (168 atoms): 27 to 31 s each on one H200.", "the whole cell's rough r²SCAN force constants, by finite differences, in our DFT code, 3 runs (168 atoms): 173 to 212 s each on one H200."]}